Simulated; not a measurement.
{"title": "Diffusion of Fe through V₂AlC, as an interstitial", "series": ["Fe in conducting carbides, between the sites", "Guests in V₂AlC, between the sites"], "method": "Plane-wave PAW DFT in our DFT code, in a neutral periodic cell of the ideal crystal, of fixed size, at 0 K, with no zero-point energy or spin–orbit coupling. The learned potential PET-OMat-S 1.0 proposed starting structures, and gives none of the values. r²SCAN relaxed them with quicker settings: a 2×2×2 k-mesh, a smearing of 0.2 eV, coarser grids, larger cores for a host's late metals, and plane waves that fade out around 390 eV. r²SCAN's energies are single points at those structures, on a 6×6×5 mesh (interpolated from a coarser one) with that cutoff at 510 eV and a search for lower electronic and magnetic states, and are extrapolated from a smearing of 0.1 eV to none. PBEsol, RPBE and optB86b-vdW gave single points on the coarse mesh, with spin only where r²SCAN has moments and with those structures stretched to each one's own lattice, and take r²SCAN's correction for the mesh.", "search": "The potential found 21 forms and tried 61 paths between them. r²SCAN then made 18 relaxations, screened the saddles that could matter by single points, and made 10 climbing-image elastic bands, from bent starts. No saddle's vibrations were calculated. The search lets the guest push out a host atom that stays near, but adds no other defect to the ideal crystal. This is diffusion through the perfect lattice, while in a real film grain boundaries are often much faster.", "definitions": "The migration barrier is the highest saddle of the lowest path found on which the guest can travel without end, over the defect's lowest form. The highest saddle over the guest's own element is the solution energy plus the barrier. The guest comes from body-centred cubic Fe, whose atoms' moments, in μB, are 2.6 in r²SCAN, 2.1 in PBEsol, 2.2 in RPBE and 2.1 in optB86b-vdW. The host's formation energy takes its carbon from diamond. A relaxation volume is by how much the defect would swell the crystal at a fixed shape (which the bulk modulus also assumes), and directions are on the conventional cell's three axes.", "known_errors": "Interstitials' barriers in compounds haven't been checked against measurements. In tests, a final mesh 1.6 times as dense moved 9 barriers by 0.01 eV on average (0.4% of their size, and 0.03 eV at most), and 21 vacancies' formation energies by 0.03 eV on average (1.4% of their size, and 0.13 eV at most). Cells of twice the size moved 14 barriers by 0.09 eV on average (3.0% of their size, and 0.39 eV at most), and 12 vacancies' formation energies by 0.07 eV on average (2.3% of their size, and 0.29 eV at most). VASP in our DFT code's place moved 7 barriers by 0.01 eV on average (0.3% of their size, and 0.02 eV at most), and 4 vacancies' formation energies by 0.01 eV on average (0.3% of their size, and 0.02 eV at most). The search can miss a lower path or form. Of 53 routes that a test searched again, twice as hard and with other potentials, 4 ended with a saddle or a resting form over 0.1 eV lower, and 2 with one that much higher, by up to 23% of the barrier. ", "host": {"name": "V₂AlC", "structure": "layered MAX phase", "space_group": "P6_3/mmc (194)", "r²SCAN lattice constants, Å": [2.886, 2.886, 13.119], "r²SCAN bulk modulus, GPa": 185, "supercell": "128 sites, at least 11.54 Å from their images", "formation energy, eV per atom": {"r²SCAN": -0.62, "PBEsol": -0.58, "RPBE": -0.56, "optB86b-vdW": -0.57}}, "values": {"migration barrier, eV": {"r²SCAN": 0.33, "PBEsol": 0.27, "RPBE": 0.24, "optB86b-vdW": 0.25}, "solution energy, eV": {"r²SCAN": 3.12, "PBEsol": 2.9, "RPBE": 2.81, "optB86b-vdW": 2.77}, "highest saddle over the guest's own element, eV": {"r²SCAN": 3.45, "PBEsol": 3.18, "RPBE": 3.05, "optB86b-vdW": 3.02}, "directions": "That barrier is for travel within the (0 0 1) plane or any equivalent.", "migration barrier in all three dimensions (an upper bound), eV": {"r²SCAN": 4.74, "PBEsol": 4.35, "RPBE": 4.26, "optB86b-vdW": 4.33}, "agreement": "r²SCAN, PBEsol, RPBE and optB86b-vdW put the migration barrier from 0.24 to 0.33 eV, a spread of 27% of r²SCAN's value."}, "rates": {"about": "Each is log₁₀ of a rate in s⁻¹, as ν exp(−E/kT) with that functional's energy. ν is 3.6 THz, the frequency in a sine-shaped well of the limiting hop's r²SCAN height, length and mass. That leaves out the entropy and the number of equivalent hops, which can add two or more decades, and an error of 0.1 eV is 0.75 decades at 400 °C. Where the barrier is under a few kT, this law doesn't hold.", "one interstitial's passages over the highest saddle": {"100 °C": {"r²SCAN": 8.1, "PBEsol": 8.9, "RPBE": 9.3, "optB86b-vdW": 9.2}, "400 °C": {"r²SCAN": 10.1, "PBEsol": 10.5, "RPBE": 10.7, "optB86b-vdW": 10.7}, "800 °C": {"r²SCAN": 11.0, "PBEsol": 11.3, "RPBE": 11.4, "optB86b-vdW": 11.4}}}, "the lowest form, in r²SCAN": {"form": "The guest lies off the sites, 1.7 Å from the nearest.", "guest's nearest atoms' distances, Å": {"Al": [2.17, 2.17, 2.18], "V": [2.45, 2.45, 2.45]}, "guest's moment, μB": 1.96, "relaxation volume, Å³": 12.9, "atoms around the guest (x y z from it, Å)": "Al 0.01 -2.13 -0.42; Al -1.84 1.07 -0.42; Al 1.85 1.07 -0.42; V 1.45 -0.83 1.79; V 0.00 1.67 1.79; V -1.44 -0.83 1.80; C 0.00 0.00 2.94; V -1.43 -0.82 -2.47; V 1.43 -0.82 -2.47; V 0.00 1.65 -2.47; Al -2.88 -1.66 -0.35; Al 2.89 -1.66 -0.35; Al 0.00 3.33 -0.35"}, "the highest saddle, in r²SCAN": {"on a hop in which": "the guest moves 1.36 Å", "guest's nearest atoms' distances, Å": {"Al": [2.16, 2.35, 2.35], "V": [2.35, 2.36]}, "guest's moment, μB": 1.95, "relaxation volume, Å³": 12.9, "atoms around the guest (x y z from it, Å)": "Al 1.87 -1.07 0.01; Al -2.32 -0.35 0.01; Al -0.85 2.19 0.01; V -0.82 0.48 -2.15; V -0.82 0.48 2.16; Al -0.75 -2.81 0.01; Al 2.06 2.06 0.01; V 0.68 -2.05 -2.13; V 2.12 0.44 -2.13; V 0.68 -2.05 2.15; V 2.12 0.44 2.15"}, "path": {"about": "Energies here are r²SCAN's with the quicker settings, over form A, which is the lowest with the final ones. These hops can be repeated without end, and each round advances the guest by 2.89 Å along [0 1 0] on average.", "forms": {"A": {"energy, eV": 0.0, "form": "The guest lies off the sites, 1.7 Å from the nearest."}, "B": {"energy, eV": 0.04, "form": "The guest lies off the sites, 1.02 Å from the nearest. Empty or shared site: Al (1.0 Å from the guest). An atom of Al lies off the sites, 2.15 Å from the guest."}}, "hops": [{"from": "A", "to": "B", "in which": "an atom of Al moves 1.06 Å", "top, eV": 0.15}, {"from": "B", "to": "B", "in which": "the guest moves 1.36 Å", "top, eV": 0.32}, {"from": "B", "to": "A", "in which": "an atom of Al moves 1.06 Å", "top, eV": 0.15}]}, "run_times": ["r²SCAN relaxation of the perfect supercell, in our DFT code (128 atoms): 65 s on 16 vCPUs (AMD EPYC).", "r²SCAN single points at the full cutoff, on the fine mesh with a search for lower electronic states, and on the coarse mesh, in our DFT code (128 atoms): 933 s on 32 vCPUs (AMD EPYC).", "single points in PBEsol, RPBE, optB86b-vdW, in our DFT code (128 atoms): 156 s on 8 vCPUs (AMD EPYC).", "relaxations of a reference crystal or molecule in each functional, in our DFT code, 10 runs (1 to 8 atoms): 5 to 65 s each on 8 vCPUs (AMD EPYC, Intel Xeon).", "a search for forms and paths with the learned potential PET-OMat-S 1.0, which only proposes structures (129 atoms): 756 s on 8 vCPUs (Intel Xeon).", "a stretch of the search for the lowest path, which is many r²SCAN relaxations and elastic bands, in our DFT code (129 atoms): 1,147 s on one H100.", "r²SCAN single points at the full cutoff, on the fine mesh with a search for lower electronic states, and on the coarse mesh, in our DFT code, 5 runs (129 atoms): 38 to 41 s each on one H100.", "single points in PBEsol, RPBE, optB86b-vdW, in our DFT code (129 atoms): 109 s on one H100."]}